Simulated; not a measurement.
{"material": "Pmn2₁ Cu₂CdSiS₄(110) on P-3m1 Pd₃P₂S₈(0001)", "family": "junctions of semiconductors and insulators", "design": {"substrate": "Pd3P2S8", "film": "Cu2CdSiS4", "fit": 1}, "method": "One abrupt interface between two stoichiometric slabs in vacuum, at 0 K, with the film strained to the substrate. Indices are on the axes of each space group's standard setting. Each crystal was relaxed beforehand in r²SCAN+rVV10 in VASP. The learned potential PET-MAD ranked its faces and endings, and with D3 chose the arrangement, and but for magnetic metals and some other magnets set the film's thinning and inner displacements and each slab's far face, which DFT holds as they are. r²SCAN+rVV10 in our DFT code (PAW, 480 eV, dipole correction) relaxed up to 6 Å on each side of the interface, and the same atoms of each slab alone, for up to three pairs of endings. The values are those of the pair with the highest work of separation less the cost of its two cuts, which is the potential's less what the bare slabs gain in DFT. Band edges are those of the unstrained bulk crystals in HSE06, plus any spin–orbit shift from r²SCAN in VASP, lined up by the atoms' potentials in each slab's middle, and followed to the interface along any field there.", "check_against_measurements": {"summary": "The valence offsets were compared with published measurements on 103 pairs, whatever face was measured, and the conduction offsets on 40, many of them derived from measured gaps. They were 0.91 and 0.93 eV off (root mean square). Half of the valence offsets were within 0.38 eV, but 19 missed by over 1 eV, and the worst by 3.9 eV. Sorted afterwards, those with a face that is said to be made neutral by a partly filled plane, or with a warning of a field, did no better than predicting no change, and those with a gap of over 6 eV were about 1.2 eV off. The work and the dipole are unchecked. About a fifth of the library was added after this comparison: most of its magnets, ordered alloys and semimetals, every crystal of over 24 atoms, and those with Pr, Nd or a noble gas.", "properties": {"valence offset": {"bar": "missed, with a mean error in a change of 0.92 eV, against a bar of 0.35 and 1.76 for predicting no change", "least_change_taken_as_resolved": "0.95 eV"}, "conduction offset": {"bar": "missed, with a mean error in a change of 0.70 eV, against a bar of 0.35 and 1.42 for predicting no change", "least_change_taken_as_resolved": "0.95 eV"}}}, "warnings": ["Nothing tests how far the two crystals would react in time, or whether this interface could be grown. Other faces, endings or oxygen contents can give very different values."], "substrate": {"formula": "Pd3P2S8", "space_group": "P-3m1", "lattice_lengths_A": [6.863, 6.863, 7.261], "face": "(0001)", "cells_in_the_ending": 1, "outer_planes_before_relaxing": "S, P at 1.9 Å, S₃ at 3.0 Å", "on_the_relaxed_bare_face": "each element's outermost atom lies at a depth of 0.0 Å for S, 1.9 Å for P and 4.3 Å for Pd", "hse06_gap_eV": 2.52, "r2scan_rvv10_gap_without_spin_orbit_coupling_eV": 1.69, "spin_orbit_coupling_included": true, "bare_ionisation_energy_eV": 7.01, "bare_electron_affinity_eV": 4.49}, "film": {"formula": "Cu2CdSiS4", "space_group": "Pmn2_1", "lattice_lengths_A": [7.579, 6.415, 6.223], "face": "(110)", "cells_in_the_ending": 1, "outer_planes_before_relaxing": "CdS, CuS at 0.4 Å, CuS at 1.2 Å, SiS at 1.7 Å", "on_the_relaxed_bare_face": "each element's outermost atom lies at a depth of 0.0 Å for S, 0.7 Å for Cd, 0.9 Å for Cu and 1.6 Å for Si", "note": "The lattice lengths are the unstrained crystal's, and the bare levels the strained film's.", "hse06_gap_eV": 2.36, "r2scan_rvv10_gap_without_spin_orbit_coupling_eV": 1.44, "spin_orbit_coupling_included": true, "bare_ionisation_energy_eV": 5.75, "bare_electron_affinity_eV": 3.4}, "fit": "2 cells of Cu₂CdSiS₄(110) on 3 of Pd₃P₂S₈(0001), with [1-1-1] along [1-100], in 122.4 Å² and 277 atoms; the film is strained by +3.7% and −4.5% in the plane and +0.1% along its normal", "values": {"valence_offset_eV": 1.41, "conduction_offset_eV": 1.25, "work_of_separation_J_per_m2": 0.1, "shortest_distance_across_A": 2.98, "interface_dipole_eV": 0.15, "alignment": "staggered (type II), with the lower conduction edge in Pd₃P₂S₈ and the higher valence edge in Cu₂CdSiS₄"}, "standard_errors": {}, "definitions": {"valence_offset_eV": "The film's valence edge less the substrate's.", "conduction_offset_eV": "The film's conduction edge less the substrate's.", "work_of_separation_J_per_m2": "The energy to part the interface into two relaxed slabs, with the film still strained.", "shortest_distance_across_A": "The shortest distance between an atom of the substrate and one of the film.", "interface_dipole_eV": "How far joining raises the film's levels against the substrate's, from where a common vacuum level puts them."}, "search": ["the learned potential PET-MAD, with D3's dispersion, relaxed 32 placings, and has a work of separation of 0.15 J/m² for this one", "Pd₃P₂S₈ ends, before relaxing and in one cell of its face, in S, P at 1.9 Å, S₃ at 3.0 Å", "Cu₂CdSiS₄ ends, before relaxing and in one cell of its face, in CdS, CuS at 0.4 Å, CuS at 1.2 Å, SiS at 1.7 Å"], "other_endings": [], "bonding": "shortest distance across 2.98 Å (S–S, the film's atom first); contacts within 1.17 times their covalent radii and 0.7 Å of both atoms' shortest: none", "structure": {"cell_A": [[0.0, 11.887, 0.0], [-10.295, -5.944, 0.0], [0.0, 0.0, 64.0]], "symbols": "S P S S S Pd Pd Pd S S S P S S P S S S Pd Pd Pd S S S P S S P S S S Pd Pd Pd S S S P S S P S S S Pd Pd Pd S S S P S S P S S S Pd Pd Pd S S S P S S P S S S Pd Pd Pd S S S P S S P S S S Pd Pd Pd S S S P S S P S S S Pd Pd Pd S S S P S S P S S S Pd Pd Pd S S S P S Cd S Cu S Cu S Si S S Si S Cu S Cu S Cd Cd S Cu S Cu S Si S S Si S Cu S Cu S Cd Cd S Cu S Cu S Si S S Si S Cu S Cu S Cd Cd S Cu S Cu S Si S S Si S Cu S Cu S Cd Cd S Cu S Cu S Si S S Si S Cu S Cu S Cd Cd S Cu S Cu S Si S S Si S Cu S Cu S Cd Cd S Cu S Cu S Si S S Si S Cu S Cu S Cd Cd S Cu S Cu S Si S S Si S Cu S Cu S Cd Cd S Cu S Cu S Si S S Si S Cu S Cu S Cd Cd S Cu S Cu S Si S S Si S Cu S Cu S Cd", "substrate_atoms": 117, "positions_from_the_learned_potential_A": [[-3.44, 1.98, 7.69], [-3.43, 1.99, 9.59], [-3.43, 3.82, 10.65], [-5.02, 1.07, 10.65], [-1.85, 1.07, 10.66], [-1.71, 2.98, 12.01], [-5.15, 2.98, 12.01], [-6.87, 5.94, 12.01], [-6.86, 2.13, 13.36], [-5.28, 4.88, 13.36], [-8.45, 4.88, 13.36], [-6.86, 3.96, 14.42], [-3.43, 1.98, 14.95], [-6.86, 3.96, 16.33], [-3.43, 1.98, 16.85], [-3.43, 3.81, 17.91], [-5.02, 1.07, 17.91], [-1.85, 1.07, 17.91], [-1.72, 2.97, 19.27], [-5.15, 2.97, 19.27], [-6.86, 5.94, 19.27], [-6.86, 2.13, 20.63], [-5.28, 4.88, 20.63], [-8.45, 4.88, 20.63], [-6.86, 3.96, 21.68], [-3.43, 1.98, 22.21], [-6.86, 3.96, 23.59], [-3.43, 1.98, 24.11], [-3.39, 3.81, 25.2], [-5.02, 1.07, 25.19], [-1.85, 1.07, 25.2], [-1.71, 2.95, 26.58], [-5.13, 2.99, 26.52], [-6.87, 5.97, 26.48], [-6.87, 2.16, 27.85], [-5.27, 4.92, 27.84], [-8.49, 4.92, 27.79], [-6.89, 4.02, 28.81], [-7.0, 3.94, 30.72], [-6.87, 7.92, 7.69], [-6.86, -3.96, 9.59], [-6.86, -2.13, 10.65], [-8.45, -4.87, 10.65], [-5.28, 7.01, 10.66], [-5.15, -2.97, 12.01], [-8.58, -2.97, 12.01], [-0.0, 5.94, 12.01], [-10.29, -3.81, 13.36], [-8.71, -1.06, 13.36], [-1.59, 4.88, 13.36], [-10.29, -1.98, 14.42], [-6.86, -3.96, 14.95], [-10.29, -1.98, 16.33], [-6.86, -3.96, 16.85], [-6.86, -2.13, 17.91], [-8.45, 7.01, 17.91], [-5.28, 7.01, 17.91], [-5.15, -2.97, 19.27], [-8.58, -2.97, 19.27], [-0.0, 5.94, 19.27], [-0.0, 2.13, 20.63], [-8.71, -1.07, 20.63], [-1.59, 4.88, 20.63], [-10.29, -1.98, 21.68], [-6.86, -3.96, 22.21], [-10.29, -1.98, 23.59], [-6.86, -3.96, 24.11], [-6.88, -2.13, 25.18], [-8.47, -4.87, 25.15], [-5.26, 7.02, 25.15], [-5.16, 8.91, 26.53], [-8.57, -3.0, 26.53], [-10.29, -0.01, 26.57], [-10.28, -3.88, 27.92], [-8.67, -1.08, 27.9], [-1.55, 4.84, 28.0], [-10.2, -2.05, 28.94], [-9.88, -2.03, 30.86], [-0.0, 7.92, 7.69], [-10.29, 1.99, 9.59], [-10.29, 3.82, 10.65], [-1.59, 7.01, 10.65], [-8.71, 1.07, 10.66], [-8.58, 2.98, 12.01], [-1.72, 8.92, 12.01], [-3.43, 0.0, 12.01], [-3.43, 8.07, 13.36], [-1.85, -1.06, 13.36], [-5.02, -1.06, 13.36], [-3.43, 9.91, 14.42], [-0.0, 7.92, 14.95], [-3.43, 9.91, 16.33], [-0.0, 7.92, 16.85], [-0.0, 9.76, 17.91], [-1.59, 7.01, 17.91], [-8.71, 1.07, 17.91], [-8.58, 2.97, 19.27], [-1.72, 8.92, 19.27], [-3.43, 0.0, 19.27], [-3.43, 8.07, 20.63], [-1.85, -1.07, 20.63], [-5.02, -1.07, 20.63], [-3.43, 9.91, 21.68], [-0.0, 7.92, 22.21], [-3.43, 9.91, 23.59], [-0.0, 7.92, 24.11], [-0.03, 9.76, 25.16], [-1.58, 6.99, 25.21], [-8.73, 1.04, 25.19], [-8.61, 2.97, 26.5], [-1.72, 8.91, 26.54], [-3.44, -0.0, 26.55], [-3.44, 8.05, 27.88], [-1.87, 10.8, 27.92], [-5.03, -1.08, 27.9], [-3.46, 9.87, 28.98], [-3.5, 9.82, 30.87], [-0.8, 8.87, 55.67], [-8.21, 0.73, 56.31], [-7.65, 2.67, 55.36], [-9.09, 4.35, 55.89], [-8.0, -3.41, 54.52], [-9.68, -2.25, 55.29], [-9.27, -0.27, 54.74], [-0.9, 6.62, 54.6], [-6.03, 3.48, 54.1], [-9.43, 5.24, 53.99], [-2.61, 3.53, 53.61], [-0.44, 2.72, 53.54], [-8.28, -0.02, 52.83], [-6.15, -0.85, 52.82], [-9.74, 3.76, 52.44], [-7.58, 2.4, 52.36], [-2.79, 4.82, 51.4], [-10.17, -2.93, 51.34], [-9.52, -0.75, 51.05], [-1.02, 6.58, 51.02], [-4.68, 1.69, 50.34], [-6.54, 2.94, 50.08], [-1.03, 2.06, 49.79], [-2.93, 3.0, 49.68], [-8.24, -0.24, 49.24], [-1.32, 7.5, 49.12], [-9.99, 2.92, 48.83], [-7.97, 1.92, 48.57], [-0.08, 2.26, 47.89], [-8.28, -4.56, 47.86], [-1.59, 6.04, 47.57], [-9.74, -1.24, 47.47], [-10.11, 4.05, 46.54], [-7.19, 2.26, 46.44], [-1.38, 1.47, 46.14], [-3.17, 2.86, 46.12], [-6.83, -2.03, 45.44], [-8.69, -0.78, 45.18], [-8.33, 1.31, 44.89], [-10.23, 2.25, 44.77], [-0.09, 1.99, 44.33], [-3.47, 3.78, 44.22], [-1.84, 5.14, 43.93], [-10.12, -1.8, 43.67], [-7.38, 1.51, 42.99], [-5.29, 0.64, 42.96], [-8.88, 5.29, 42.66], [-6.74, 3.95, 42.57], [-1.96, 6.27, 41.64], [-9.33, -1.46, 41.54], [-8.67, 0.73, 41.24], [-0.17, 8.05, 41.21], [-8.98, 6.13, 40.53], [-0.55, 1.44, 40.28], [-0.18, 3.53, 39.99], [-2.08, 4.47, 39.87], [-7.39, 1.24, 39.43], [-0.47, 8.98, 39.32], [-9.14, 4.39, 39.03], [-7.12, 3.4, 38.77], [-9.52, -2.21, 38.09], [-7.43, -3.08, 38.06], [-0.75, 7.52, 37.76], [-8.93, 0.2, 37.74], [-9.17, 5.57, 36.74], [-6.27, 3.78, 36.72], [-0.53, 2.96, 36.32], [-2.3, 4.4, 36.27], [-5.92, -0.79, 35.58], [-7.73, 0.65, 35.56], [-7.42, 2.75, 35.22], [-9.34, 3.67, 35.04], [-9.56, -2.43, 34.51], [-2.59, 5.35, 34.34], [-1.06, 6.69, 33.81], [-9.52, -0.17, 34.59], [-6.45, 2.82, 33.38], [-4.27, 2.48, 33.79], [-2.95, 3.93, 32.79], [-0.86, 2.51, 32.78], [-5.94, -0.04, 55.67], [-3.06, 9.65, 56.31], [-2.51, -0.3, 55.36], [-3.94, 1.38, 55.89], [-2.85, 5.5, 54.52], [-4.54, 6.66, 55.29], [-4.12, 8.65, 54.74], [-6.04, -2.29, 54.6], [-0.88, 0.51, 54.1], [-4.28, 2.27, 53.99], [-7.76, 6.5, 53.61], [-5.59, 5.69, 53.54], [-3.13, 8.9, 52.83], [-1.0, 8.06, 52.82], [-4.59, 0.79, 52.44], [-2.43, -0.57, 52.36], [-7.94, -4.1, 51.4], [-5.02, 5.99, 51.34], [-4.38, 8.17, 51.05], [-6.17, -2.34, 51.02], [-9.83, 4.66, 50.34], [-1.4, -0.03, 50.08], [-6.18, 5.03, 49.79], [-8.08, 5.97, 49.68], [-3.09, 8.68, 49.24], [-6.47, -1.41, 49.12], [-4.84, -0.06, 48.83], [-2.82, -1.05, 48.57], [-5.23, 5.23, 47.89], [-3.14, 4.36, 47.86], [-6.73, -2.87, 47.57], [-4.6, 7.67, 47.47], [-4.96, 1.08, 46.54], [-2.04, -0.71, 46.44], [-6.52, 4.45, 46.14], [-8.32, 5.83, 46.12], [-1.68, 6.88, 45.44], [-3.54, 8.14, 45.18], [-3.18, -1.66, 44.89], [-5.08, -0.72, 44.77], [-5.24, 4.96, 44.33], [-8.62, 6.75, 44.22], [-6.99, -3.78, 43.93], [-4.97, 7.12, 43.67], [-2.23, 10.42, 42.99], [-0.14, 9.55, 42.96], [-3.73, 2.32, 42.66], [-1.6, 0.98, 42.57], [-7.11, -2.65, 41.64], [-4.19, 7.45, 41.54], [-3.52, 9.64, 41.24], [-5.32, -0.87, 41.21], [-3.83, 3.16, 40.53], [-5.69, 4.42, 40.28], [-5.33, 6.51, 39.99], [-7.23, 7.44, 39.87], [-2.24, 10.15, 39.43], [-5.62, 0.06, 39.32], [-3.99, 1.42, 39.03], [-1.97, 0.43, 38.77], [-4.38, 6.7, 38.09], [-2.29, 5.83, 38.06], [-5.85, -1.44, 37.79], [-3.69, 9.13, 37.63], [-4.02, 2.57, 36.73], [-1.14, 0.78, 36.67], [-5.64, 5.94, 36.28], [-7.43, 7.37, 36.28], [-0.75, 8.13, 35.52], [-2.53, 9.61, 35.39], [-2.23, -0.16, 35.05], [-4.18, 0.66, 35.02], [-4.4, 6.51, 34.46], [-7.73, -3.55, 34.37], [-6.22, -2.18, 33.84], [-4.35, 8.77, 34.49], [-1.27, 0.04, 33.17], [-9.44, 5.45, 33.73], [-8.04, 6.92, 32.8], [-6.17, 5.3, 33.1]], "relaxed_positions_A": [[-3.44, 1.98, 7.69], [-3.43, 1.99, 9.59], [-3.43, 3.82, 10.65], [-5.02, 1.07, 10.65], [-1.85, 1.07, 10.66], [-1.71, 2.98, 12.01], [-5.15, 2.98, 12.01], [-6.87, 5.94, 12.01], [-6.86, 2.13, 13.36], [-5.28, 4.88, 13.36], [-8.45, 4.88, 13.36], [-6.86, 3.96, 14.42], [-3.43, 1.98, 14.95], [-6.86, 3.96, 16.33], [-3.43, 1.98, 16.85], [-3.43, 3.81, 17.91], [-5.02, 1.07, 17.91], [-1.85, 1.07, 17.91], [-1.72, 2.97, 19.27], [-5.15, 2.97, 19.27], [-6.86, 5.94, 19.27], [-6.86, 2.13, 20.63], [-5.28, 4.88, 20.63], [-8.45, 4.88, 20.63], [-6.86, 3.96, 21.68], [-3.43, 1.98, 22.21], [-6.86, 3.96, 23.59], [-3.43, 1.98, 24.11], [-3.4, 3.81, 25.19], [-5.02, 1.07, 25.18], [-1.84, 1.07, 25.2], [-1.7, 2.97, 26.57], [-5.15, 2.98, 26.52], [-6.87, 5.96, 26.47], [-6.88, 2.17, 27.85], [-5.29, 4.9, 27.86], [-8.5, 4.91, 27.77], [-6.93, 4.03, 28.85], [-7.07, 4.05, 30.74], [-6.87, 7.92, 7.69], [-6.86, -3.96, 9.59], [-6.86, -2.13, 10.65], [-8.45, -4.87, 10.65], [-5.28, 7.01, 10.66], [-5.15, -2.97, 12.01], [-8.58, -2.97, 12.01], [-0.0, 5.94, 12.01], [-10.29, -3.81, 13.36], [-8.71, -1.06, 13.36], [-1.59, 4.88, 13.36], [-10.29, -1.98, 14.42], [-6.86, -3.96, 14.95], [-10.29, -1.98, 16.33], [-6.86, -3.96, 16.85], [-6.86, -2.13, 17.91], [-8.45, 7.01, 17.91], [-5.28, 7.01, 17.91], [-5.15, -2.97, 19.27], [-8.58, -2.97, 19.27], [0.0, 5.94, 19.27], [0.0, 2.13, 20.63], [-8.71, -1.07, 20.63], [-1.59, 4.88, 20.63], [-10.29, -1.98, 21.68], [-6.86, -3.96, 22.21], [-10.29, -1.98, 23.59], [-6.86, -3.96, 24.11], [-6.86, -2.13, 25.17], [-8.46, -4.87, 25.14], [-5.26, 7.03, 25.15], [-5.14, 8.92, 26.53], [-8.57, -2.98, 26.52], [-10.29, -0.01, 26.55], [-10.27, -3.83, 27.91], [-8.67, -1.07, 27.87], [-1.54, 4.86, 27.97], [-10.2, -2.01, 28.98], [-10.0, -1.98, 30.88], [-0.0, 7.92, 7.69], [-10.29, 1.99, 9.59], [-10.29, 3.82, 10.65], [-1.59, 7.01, 10.65], [-8.71, 1.07, 10.66], [-8.58, 2.98, 12.01], [-1.72, 8.92, 12.01], [-3.43, 0.0, 12.01], [-3.43, 8.07, 13.36], [-1.85, -1.06, 13.36], [-5.02, -1.06, 13.36], [-3.43, 9.91, 14.42], [0.0, 7.92, 14.95], [-3.43, 9.91, 16.33], [0.0, 7.92, 16.85], [0.0, 9.76, 17.91], [-1.59, 7.01, 17.91], [-8.71, 1.07, 17.91], [-8.58, 2.97, 19.27], [-1.72, 8.92, 19.27], [-3.43, 0.0, 19.27], [-3.43, 8.07, 20.63], [-1.85, -1.07, 20.63], [-5.02, -1.07, 20.63], [-3.43, 9.91, 21.68], [0.0, 7.92, 22.21], [-3.43, 9.91, 23.59], [0.0, 7.92, 24.11], [-0.03, 9.76, 25.15], [-1.59, 7.0, 25.19], [-8.72, 1.04, 25.16], [-8.6, 2.98, 26.47], [-1.73, 8.92, 26.54], [-3.44, -0.0, 26.55], [-3.44, 8.07, 27.9], [-1.87, 10.81, 27.92], [-5.02, -1.07, 27.91], [-3.45, 9.89, 29.0], [-3.48, 9.86, 30.89], [-0.78, 8.86, 55.7], [-8.19, 0.72, 56.35], [-7.64, 2.66, 55.4], [-9.08, 4.34, 55.92], [-7.99, -3.42, 54.55], [-9.67, -2.26, 55.32], [-9.26, -0.28, 54.77], [-0.88, 6.61, 54.64], [-6.01, 3.47, 54.13], [-9.42, 5.23, 54.03], [-2.59, 3.52, 53.64], [-0.42, 2.7, 53.58], [-8.26, -0.03, 52.86], [-6.13, -0.86, 52.86], [-9.72, 3.75, 52.47], [-7.57, 2.39, 52.39], [-2.78, 4.81, 51.44], [-10.16, -2.94, 51.37], [-9.51, -0.76, 51.08], [-1.01, 6.56, 51.05], [-4.66, 1.68, 50.37], [-6.53, 2.93, 50.12], [-1.01, 2.05, 49.83], [-2.91, 2.99, 49.71], [-8.22, -0.25, 49.27], [-1.31, 7.49, 49.15], [-9.97, 2.9, 48.87], [-7.95, 1.91, 48.61], [-0.06, 2.25, 47.93], [-8.27, -4.57, 47.9], [-1.57, 6.03, 47.6], [-9.73, -1.25, 47.51], [-10.09, 4.04, 46.58], [-7.17, 2.25, 46.48], [-1.36, 1.46, 46.18], [-3.15, 2.84, 46.15], [-6.81, -2.04, 45.47], [-8.68, -0.79, 45.22], [-8.31, 1.3, 44.93], [-10.21, 2.24, 44.81], [-0.07, 1.97, 44.37], [-3.46, 3.77, 44.25], [-1.82, 5.13, 43.97], [-10.1, -1.81, 43.71], [-7.36, 1.5, 43.02], [-5.27, 0.63, 43.0], [-8.87, 5.28, 42.7], [-6.73, 3.94, 42.61], [-1.94, 6.26, 41.67], [-9.32, -1.47, 41.58], [-8.66, 0.71, 41.28], [-0.15, 8.04, 41.25], [-8.96, 6.12, 40.57], [-0.53, 1.43, 40.31], [-0.16, 3.52, 40.02], [-2.06, 4.46, 39.91], [-7.37, 1.23, 39.47], [-0.46, 8.97, 39.35], [-9.12, 4.38, 39.07], [-7.1, 3.39, 38.81], [-9.51, -2.22, 38.12], [-7.42, -3.09, 38.1], [-0.72, 7.51, 37.79], [-8.91, 0.2, 37.78], [-9.19, 5.54, 36.79], [-6.27, 3.76, 36.74], [-0.51, 2.97, 36.33], [-2.29, 4.37, 36.31], [-5.89, -0.74, 35.61], [-7.73, 0.64, 35.58], [-7.42, 2.73, 35.24], [-9.33, 3.67, 35.05], [-9.52, -2.43, 34.53], [-2.56, 5.35, 34.4], [-1.03, 6.7, 33.87], [-9.5, -0.2, 34.58], [-6.44, 2.83, 33.39], [-4.25, 2.48, 33.77], [-2.92, 3.96, 32.8], [-1.0, 2.42, 33.16], [-5.93, -0.06, 55.7], [-3.05, 9.64, 56.35], [-2.49, -0.31, 55.4], [-3.93, 1.37, 55.92], [-2.84, 5.49, 54.55], [-4.52, 6.65, 55.32], [-4.11, 8.64, 54.77], [-6.03, -2.3, 54.64], [-0.86, 0.5, 54.13], [-4.27, 2.26, 54.03], [-7.74, 6.49, 53.64], [-5.57, 5.68, 53.58], [-3.11, 8.89, 52.86], [-0.98, 8.05, 52.86], [-4.57, 0.78, 52.47], [-2.42, -0.58, 52.39], [-7.92, -4.11, 51.44], [-5.01, 5.97, 51.37], [-4.36, 8.16, 51.08], [-6.15, -2.35, 51.05], [-9.81, 4.65, 50.37], [-1.38, -0.04, 50.12], [-6.16, 5.02, 49.83], [-8.06, 5.96, 49.71], [-3.07, 8.67, 49.27], [-6.46, -1.42, 49.15], [-4.82, -0.07, 48.87], [-2.8, -1.06, 48.61], [-5.21, 5.22, 47.93], [-3.12, 4.35, 47.9], [-6.72, -2.88, 47.6], [-4.58, 7.66, 47.51], [-4.94, 1.06, 46.58], [-2.02, -0.72, 46.48], [-6.51, 4.44, 46.18], [-8.3, 5.82, 46.15], [-1.66, 6.87, 45.47], [-3.53, 8.13, 45.22], [-3.16, -1.67, 44.93], [-5.06, -0.73, 44.81], [-5.22, 4.95, 44.37], [-8.6, 6.74, 44.25], [-6.97, -3.79, 43.97], [-4.95, 7.11, 43.71], [-2.21, 10.41, 43.02], [-0.12, 9.54, 43.0], [-3.72, 2.31, 42.7], [-1.58, 0.97, 42.61], [-7.09, -2.66, 41.67], [-4.17, 7.44, 41.58], [-3.51, 9.63, 41.28], [-5.3, -0.88, 41.25], [-3.81, 3.15, 40.57], [-5.68, 4.4, 40.31], [-5.31, 6.5, 40.02], [-7.21, 7.43, 39.91], [-2.22, 10.14, 39.47], [-5.61, 0.05, 39.35], [-3.97, 1.41, 39.07], [-1.95, 0.41, 38.81], [-4.36, 6.69, 38.12], [-2.27, 5.82, 38.1], [-5.84, -1.43, 37.81], [-3.7, 9.12, 37.69], [-4.03, 2.55, 36.77], [-1.14, 0.78, 36.69], [-5.64, 5.94, 36.33], [-7.43, 7.34, 36.31], [-0.74, 8.17, 35.58], [-2.54, 9.6, 35.45], [-2.23, -0.2, 35.11], [-4.17, 0.67, 35.02], [-4.34, 6.53, 34.53], [-7.7, -3.57, 34.4], [-6.21, -2.19, 33.89], [-4.35, 8.76, 34.54], [-1.28, -0.04, 33.21], [-9.41, 5.44, 33.73], [-7.99, 6.91, 32.81], [-6.22, 5.29, 33.45]], "largest_force_eV_per_A": 0.034}, "run_times": ["structure search with the learned potential PET-MAD and D3 (277 atoms): 580 s on 16 vCPUs (AMD EPYC).", "r²SCAN+rVV10 potentials and edges of a bulk crystal in our DFT code, 2 runs (13 to 16 atoms): 8 to 12 s each on 16 vCPUs (AMD EPYC, Intel Xeon).", "HSE06 band edges of a bulk crystal in our DFT code, 2 runs (13 to 16 atoms): 12 to 22 s each on 16 vCPUs (AMD EPYC).", "r²SCAN+rVV10 relaxation of a slab in our DFT code, 3 runs (117 to 277 atoms): 148 to 3,759 s each on 16 vCPUs (Intel Xeon).", "r²SCAN+rVV10 single point of a slab in our DFT code, 3 runs (117 to 277 atoms): 63 to 1,217 s each on 16 vCPUs (Intel Xeon)."]}